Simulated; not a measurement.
{"reaction": "Co(acac)3 + OH → Co(CH3C(O)CHC(CH2)O)(acac)2 + H2O", "what": "Abstraction in the gas: OH takes H from C.", "abbreviations": {"acac": "acetylacetonate, C5H7O2"}, "about": "One reaction of two uncharged molecules in the gas. The first is a precursor for atomic layer or chemical vapour deposition, a fragment of one or the product of its earlier exchanges, and the other a co-reactant, etchant, by-product or radical that it may meet. Such reactions run where doses overlap, and are only analogues of those on a surface. The reaction was listed by rule, so the same pair may react faster in another way, and its molecules may never have been made. Each is taken as a monomer, though some, such as BH3 and many of Al's, dimerise. Formulas show which atoms are joined, and no multiple bonds.", "method": {"program": "PySCF 2.15.1, in Gaussian basis sets with density fitting. Elements beyond Kr have scalar-relativistic core potentials, and lighter ones no relativity.", "search": "The learned potential OrbMol-v2 searched each molecule's shapes, conformers and spins. It sought the path from random guesses with the bonds half made, and by drawing the free molecules together, and followed each saddle down on both sides. Isomers of one complex are taken to interconvert freely.", "structures": "The lowest few forms of each molecule and the lowest path's saddles were relaxed in ωB97X-D3(BJ), in def2-TZVP with def2-SVP on C and H. So were that path's intermediates, and the reactants' complex and the deepest one where the potential binds them by over 34 kJ/mol, in one whole spin. That functional also gave the harmonic vibrations (by finite differences), the dipoles, the Mayer bond orders and the Hirshfeld charges, whose free atoms are spherical, spin-restricted Hartree–Fock ones.", "energies": "Single points on those structures in def2-TZVPD, with no counterpoise correction. ωB97M-V is the main method, and each molecule has the spin that is lowest in it. Open shells are unrestricted, and so is a singlet saddle, pair's complex or molecule with a partly filled d shell, where ωB97X-D3(BJ) finds that lower. Those states were tested for stability only in that functional, from which the others start. The d⁰ molecules of Cr, Ru and Os were tested too, unless a doubt says otherwise, but are taken as open shells only where all four functionals prefer that by 8 kJ/mol or more, since exact exchange favours it. Other singlet molecules are restricted and untested. r²SCAN has no exact exchange, and usually puts barriers too low. Spin–orbit coupling is left out, but for the levels of free O, OH and halogen atoms, which are from separate first-order PBE0 runs in our DFT code.", "thermal_terms": "Ideal gases at 1 bar, of rigid rotors with unscaled harmonic vibrations, each in one conformer. The entropy of modes under about 100 cm⁻¹ is damped by Grimme's formula. All the methods share these terms.", "rates": "Transition-state theory from the free reactants over each saddle, with Eckart's tunnelling. That is in series with their meeting, as hard spheres 5 Å across, and with the products' parting, by detailed balance with such a meeting (or for a single product, with its falling apart at kT/h). They're forward rates, in the limit of high pressure, with any complex in a steady state. An error of 10 kJ/mol changes one eightfold at 300 °C. The shared entropies' error can be tenfold too, and isn't in the spread."}, "known_errors": ["Against measurements on small molecules, ωB97M-V missed three of our five marks. Its reaction enthalpies are off by 7 kJ/mol on average (8%) in 27 cases with no transition metal, which passed, and by 20 (24%) in 14 with one, which missed. Its 16 rates of abstraction are off threefold on average, which passed. Its 12 other rates are off twentyfold, and their changes between like cases by 106%, which missed. The worst are its only two of transition metals: Ti(NMe2)4 with NH3 is ten million times too slow, for no known reason, and Fe(CO)4 with H2, which changes spin, 20,000 times too fast. Its 20 activation energies are off by 7 kJ/mol (42%), which missed. In that order CCSD(T), which lacks that Ti case, is off by 6%, 16%, elevenfold, eightfold and 21%. Four more cases have no calculated rate. Nearly all the rates are of silanes and germanes, and none is of Mo, W, Ru, Rh or Ir, nor of an exchange between centres, a silylation, an addition to an oxo or a transfer of O.", "In 47 random cases with a rate, most of them small, a separate search from other random starts gave one over ten times higher in 1 (2%), by 300,000 times, and over ten times lower in 2.", "DFT refines only the potential's lowest saddle for a stage, unless that fails. "], "molecules": {"Co(acac)3": {"spin": "singlet", "reacting_bonds": ["C–H 1.10 Å, order 0.95"], "charges_e": ["Co +0.32", "C -0.11"], "dipole_D": 0.02, "symmetry_number": 6}, "OH": {"spin": "doublet", "dipole_D": 1.75, "symmetry_number": 1}, "Co(CH3C(O)CHC(CH2)O)(acac)2": {"spin": "doublet", "charges_e": ["Co +0.32"], "dipole_D": 0.39, "symmetry_number": 1}, "H2O": {"spin": "singlet", "reacting_bonds": ["O–H 0.96 Å, order 1.00"], "dipole_D": 2.05, "symmetry_number": 2}}, "reaction_enthalpy_at_298_K_kJ_mol": {"ωB97M-V": -91.8, "PW6B95-D3(BJ)": -95.8, "PBE0-D3(BJ)": -96.0, "r²SCAN-D4": -105.0, "range": "13.2 kJ/mol, 14% of their mean size", "signs": "agree"}, "of_which_zero_point_kJ_mol": -1.5, "reaction_entropy_at_298_K_J_mol_K": 17.3, "ωB97M-V_reaction_free_energy_at_1_bar_kJ_mol": {"100 °C": -98.5, "200 °C": -100.7, "300 °C": -103.0, "400 °C": -105.3}, "paths": [{"whole_spin": "doublet", "tries": 224, "path": "The lowest found. A lower one may exist.", "stages": [{"saddle_between": "the reactants' complex and the products' complex, by descents on the potential, whose saddle is like this one", "imaginary_mode_cm-1": "1334i", "enthalpy_over_the_free_reactants_at_298_K_kJ_mol": {"ωB97M-V": -11.6, "PW6B95-D3(BJ)": -20.5, "PBE0-D3(BJ)": -25.7, "r²SCAN-D4": -40.3, "range": "28.7 kJ/mol, 117% of their mean size", "signs": "agree"}, "of_which_zero_point_kJ_mol": -4.0, "entropy_at_298_K_J_mol_K": -141.1, "parting": ["C–H 1.23 Å, order 0.66"], "forming": ["O–H 1.32 Å, order 0.37"], "charge_on_the_first_reactants_atoms_e": 0.12, "spin_on_them": 0.37, "structure_Å": "Co 0.00 0.00 0.00; C -2.63 -3.01 -0.80; H -2.61 -4.08 -1.00; H -3.39 -2.46 -1.37; H -3.00 -2.89 0.37; C -1.30 -2.33 -0.75; O -1.37 -1.05 -0.73; C -0.13 -3.09 -0.64; H -0.21 -4.17 -0.74; C 1.13 -2.53 -0.41; C 2.36 -3.40 -0.43; H 3.02 -3.07 -1.24; H 2.12 -4.46 -0.57; H 2.91 -3.27 0.52; O 1.36 -1.30 -0.17; C 0.41 1.80 -3.72; H -0.10 2.64 -4.21; H 1.49 2.01 -3.67; H 0.28 0.89 -4.32; C -0.11 1.54 -2.32; O 0.46 0.58 -1.72; C -1.14 2.35 -1.80; H -1.54 3.14 -2.43; C -1.66 2.19 -0.51; C -2.75 3.11 -0.02; H -3.03 3.87 -0.77; H -3.63 2.51 0.23; H -2.42 3.61 0.90; O -1.29 1.32 0.34; C -0.44 -1.28 3.94; H -0.51 -2.35 3.69; H -1.47 -0.93 4.15; H 0.17 -1.14 4.85; C 0.11 -0.53 2.76; O -0.49 -0.77 1.66; C 1.17 0.36 2.92; H 1.60 0.47 3.92; C 1.70 1.16 1.89; C 2.82 2.13 2.19; H 3.10 2.12 3.25; H 2.51 3.14 1.89; H 3.69 1.86 1.57; O 1.32 1.16 0.68; O -3.05 -2.50 1.63; H -2.33 -1.83 1.60"}], "lowest_complexes_found": [{"what": "the products' complex", "enthalpy_over_the_free_reactants_at_298_K_kJ_mol": {"ωB97M-V": -125.3, "PW6B95-D3(BJ)": -127.3, "PBE0-D3(BJ)": -129.0, "r²SCAN-D4": -138.4, "range": "13.1 kJ/mol, 10% of their mean size", "signs": "agree"}, "entropy_at_298_K_J_mol_K": -108.1, "parting": ["C–H 2.96 Å, order 0.00"], "forming": ["O–H 0.98 Å, order 0.99"], "charge_on_the_first_reactants_atoms_e": 0.19, "spin_on_them": 1.0}, {"what": "the reactants' complex", "enthalpy_over_the_free_reactants_at_298_K_kJ_mol": {"ωB97M-V": -40.5, "PW6B95-D3(BJ)": -45.2, "PBE0-D3(BJ)": -45.4, "r²SCAN-D4": -57.4, "range": "16.9 kJ/mol, 36% of their mean size", "signs": "agree"}, "entropy_at_298_K_J_mol_K": -122.7, "parting": ["C–H 1.10 Å, order 0.94"], "forming": ["O–H 3.01 Å, order 0.00"], "other_bonds_between_the_two": ["C–O 2.33 Å, order 0.22"], "charge_on_the_first_reactants_atoms_e": 0.17, "spin_on_them": 0.23}]}], "rates": {"°C": [100, 200, 300, 400], "log10_rate_constant_cm3_per_molecule_and_s": {"ωB97M-V": [-12.2, -12.3, -12.4, -12.4], "PW6B95-D3(BJ)": [-10.9, -11.4, -11.6, -11.7], "PBE0-D3(BJ)": [-10.2, -10.8, -11.1, -11.3], "r²SCAN-D4": [-9.3, -9.5, -9.9, -10.2], "range": [2.9, 2.8, 2.5, 2.2]}, "ωB97M-V_log10_chance_per_collision": [-2.9, -3.1, -3.2, -3.3], "ωB97M-V_limited_at_300_°C_by": "a saddle", "ωB97M-V_tunnelling_factor_at_the_highest_saddle": [1.0, 1.0, 1.0, 1.0]}, "doubts": ["Some of these results are doubtful; see the notes after them."], "notes_on_the_results": {"doubts": ["Its highest saddle lies below the free reactants in electronic energy, where transition-state theory overstates the rate. No barrier was sought on the way into the complex before it."]}, "run_times": ["search over shapes, conformers and spins, with the learned potential OrbMol-v2, 2 runs (42 to 43 atoms): 276 to 404 s each on 16 vCPUs (AMD EPYC).", "ωB97X-D3(BJ) relaxations and vibrations, and single points in four functionals, in PySCF, 2 runs (42 to 43 atoms): 32,077 to 42,685 s each on 32 vCPUs (Intel Xeon).", "search over shapes, conformers and spins, with the learned potential OrbMol-v2, 2 runs (2 to 3 atoms): 9 to 13 s each on 4 vCPUs (Intel Xeon).", "ωB97X-D3(BJ) relaxations and vibrations, and single points in four functionals, in PySCF, 2 runs (2 to 3 atoms): 7 to 18 s each on 4 vCPUs (AMD EPYC).", "search for a reaction's path, with the learned potential OrbMol-v2 (45 atoms): 2,770 s on 16 vCPUs (AMD EPYC).", "ωB97X-D3(BJ) saddle search and vibrations, and single points in four functionals, in PySCF (45 atoms): 29,146 s on 32 vCPUs (AMD EPYC).", "ωB97X-D3(BJ) relaxation of a complex, its vibrations, and single points in four functionals, in PySCF, 2 runs (45 atoms): 52,625 to 59,538 s each on 32 vCPUs (AMD EPYC).", "search for a reaction's path, with the learned potential OrbMol-v2 (45 atoms): 1,634 s on 32 vCPUs (AMD EPYC)."]}